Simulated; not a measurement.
{"material": "Fm-3m GeTe(111) on Fm-3m Mg₂Sn(111)", "family": "junctions of semiconductors and insulators", "design": {"substrate": "Mg2Sn", "film": "GeTe Fm-3m", "fit": 1}, "method": "One abrupt interface between two stoichiometric slabs in vacuum, at 0 K, with the film strained to the substrate. Indices are on the axes of each space group's standard setting. Each crystal was relaxed beforehand in r²SCAN+rVV10 in VASP. The learned potential PET-MAD ranked its faces and endings, and with D3 chose the arrangement, and but for magnetic metals and some other magnets set the film's thinning and inner displacements and each slab's far face, which DFT holds as they are. r²SCAN+rVV10 in our DFT code (PAW, 480 eV, dipole correction) relaxed up to 6 Å on each side of the interface, and the same atoms of each slab alone, for up to three pairs of endings. The values are those of the pair with the highest work of separation less the cost of its two cuts, which is the potential's less what the bare slabs gain in DFT. Band edges are those of the unstrained bulk crystals in HSE06, plus any spin–orbit shift from r²SCAN in VASP, lined up by the atoms' potentials in each slab's middle, and followed to the interface along any field there.", "check_against_measurements": {"summary": "The valence offsets were compared with published measurements on 103 pairs, whatever face was measured, and the conduction offsets on 40, many of them derived from measured gaps. They were 0.91 and 0.93 eV off (root mean square). Half of the valence offsets were within 0.38 eV, but 19 missed by over 1 eV, and the worst by 3.9 eV. Sorted afterwards, those with a face that is said to be made neutral by a partly filled plane, or with a warning of a field, did no better than predicting no change, and those with a gap of over 6 eV were about 1.2 eV off. The work and the dipole are unchecked. About a fifth of the library was added after this comparison: most of its magnets, ordered alloys and semimetals, every crystal of over 24 atoms, and those with Pr, Nd or a noble gas.", "properties": {"valence offset": {"bar": "missed, with a mean error in a change of 0.92 eV, against a bar of 0.35 and 1.76 for predicting no change", "least_change_taken_as_resolved": "0.95 eV"}, "conduction offset": {"bar": "missed, with a mean error in a change of 0.70 eV, against a bar of 0.35 and 1.42 for predicting no change", "least_change_taken_as_resolved": "0.95 eV"}}}, "known_limit": "Our DFT code often warns that a k-mesh, which is shifted off Γ, lacks the crystal's symmetry. For 107 bulk crystals with that warning, the HSE06 gaps were within 0.1 eV of VASP's. Its effect on the slabs is untested.", "warnings": ["Spin–orbit coupling may close or invert GeTe's gap, which these edges don't allow for, so they may be out by a few tenths of an eV.", "Nothing tests how far the two crystals would react in time, or whether this interface could be grown. Other faces, endings or oxygen contents can give very different values."], "caution": "Some of these results are doubtful; see the notes after them.", "substrate": {"formula": "Mg2Sn", "space_group": "Fm-3m", "lattice_lengths_A": [6.737, 6.737, 6.737], "face": "(111)", "cells_in_the_ending": 1, "outer_planes_before_relaxing": "Mg, Sn at 1.0 Å, Mg at 1.9 Å", "on_the_relaxed_bare_face": "each element's outermost atom lies at a depth of 0.0 Å for Mg and 0.6 Å for Sn", "hse06_gap_eV": 0.04, "r2scan_rvv10_gap_without_spin_orbit_coupling_eV": 0.2, "spin_orbit_coupling_included": true, "bare_ionisation_energy_eV": 3.21, "bare_electron_affinity_eV": 3.17}, "film": {"formula": "GeTe", "space_group": "Fm-3m", "lattice_lengths_A": [5.945, 5.945, 5.945], "face": "(111)", "cells_in_the_ending": 2, "outer_planes_before_relaxing": "Ge, Te₂ at 1.7 Å", "on_the_relaxed_bare_face": "each element's outermost atom lies at a depth of 0.0 Å for Ge and 1.3 Å for Te", "note": "The lattice lengths are the unstrained crystal's, and the bare levels the strained film's.", "hse06_gap_eV": 0.28, "r2scan_rvv10_gap_without_spin_orbit_coupling_eV": 0.12, "spin_orbit_coupling_included": true, "bare_ionisation_energy_eV": 4.39, "bare_electron_affinity_eV": 4.1}, "fit": "4 cells of GeTe(111) on 3 of Mg₂Sn(111), with [10-1] along [1-21], in 59.0 Å² and 110 atoms; the film is strained by −1.8% and −1.8% in the plane and +1.8% along its normal", "values": {"valence_offset_eV": 0.15, "conduction_offset_eV": 0.39, "work_of_separation_J_per_m2": 0.87, "shortest_distance_across_A": 2.62, "interface_dipole_eV": 1.32, "alignment": "a broken gap (type III), with the lower conduction edge in Mg₂Sn and the higher valence edge in GeTe"}, "standard_errors": {"valence_offset_eV": 0.2, "conduction_offset_eV": 0.2, "interface_dipole_eV": 0.2}, "definitions": {"valence_offset_eV": "The film's valence edge less the substrate's.", "conduction_offset_eV": "The film's conduction edge less the substrate's.", "work_of_separation_J_per_m2": "The energy to part the interface into two relaxed slabs, with the film still strained.", "shortest_distance_across_A": "The shortest distance between an atom of the substrate and one of the film.", "interface_dipole_eV": "How far joining raises the film's levels against the substrate's, from where a common vacuum level puts them.", "standard_errors": "Rough allowances for tied endings, a field in a slab, charge in r²SCAN's bands or a semimetal's gap on the k-mesh. They aren't statistical, and leave out the method's own error."}, "search": ["the learned potential PET-MAD, with D3's dispersion, relaxed 32 placings, and has a work of separation of 0.99 J/m² for this one", "Mg₂Sn ends, before relaxing and in one cell of its face, in Mg, Sn at 1.0 Å, Mg at 1.9 Å", "GeTe(111) is made neutral by a partly filled outer plane, and ends, before relaxing and in 2 cells of its face, in Ge, Te₂ at 1.7 Å"], "other_endings": [], "bonding": "shortest distance across 2.62 Å (Ge–Mg, the film's atom first); contacts within 1.17 times their covalent radii and 0.7 Å of both atoms' shortest: Ge–Mg 5.1 per nm² at 2.62–2.75 Å, Ge–Sn 5.1 per nm² at 2.68–2.75 Å, Te–Mg 10.2 per nm² at 2.78–3.02 Å", "structure": {"cell_A": [[0.0, 8.252, 0.0], [-7.146, -4.126, 0.0], [0.0, 0.0, 60.48]], "symbols": "Mg Sn Mg Mg Sn Mg Mg Sn Mg Mg Sn Mg Mg Sn Mg Mg Sn Mg Mg Sn Mg Mg Sn Mg Mg Sn Mg Mg Sn Mg Mg Sn Mg Mg Sn Mg Mg Sn Mg Mg Sn Mg Mg Sn Mg Mg Sn Mg Mg Sn Mg Mg Sn Mg Ge Te Te Ge Ge Te Te Ge Ge Te Te Ge Ge Te Te Ge Ge Te Te Ge Ge Te Te Ge Ge Te Te Ge Ge Te Te Ge Ge Te Te Ge Ge Te Te Ge Ge Te Te Ge Ge Te Te Ge Ge Te Te Ge Ge Te Te Ge", "substrate_atoms": 54, "positions_from_the_learned_potential_A": [[-4.76, -0.0, 6.94], [-2.38, 1.37, 7.59], [-4.76, 2.75, 8.68], [-2.38, 1.37, 10.56], [-4.76, 2.75, 11.57], [-4.76, 0.0, 12.54], [-4.76, 2.75, 14.49], [-4.76, 0.0, 15.46], [-2.38, 1.38, 16.43], [-4.76, 0.0, 18.38], [-2.38, 1.38, 19.35], [-4.76, 2.75, 20.32], [-2.38, 1.38, 22.27], [-4.76, 2.75, 23.24], [-4.77, -0.03, 24.22], [-4.72, 2.6, 26.08], [-4.86, -0.1, 27.12], [-1.32, 1.35, 29.39], [-7.14, 4.13, 6.94], [-4.76, 5.5, 7.59], [-7.14, -1.38, 8.68], [-4.76, 5.5, 10.56], [-7.15, -1.38, 11.57], [0.0, 0.0, 12.54], [-7.15, -1.38, 14.49], [0.0, 0.0, 15.46], [-4.76, -2.75, 16.43], [0.0, 0.0, 18.38], [-4.76, -2.75, 19.35], [-7.15, -1.38, 20.32], [-4.76, -2.75, 22.27], [-0.0, 2.75, 23.24], [-0.0, 8.25, 24.26], [-0.07, 2.63, 26.27], [-0.02, 8.17, 27.17], [-4.03, -1.87, 29.21], [-2.38, 4.13, 6.94], [-0.0, 5.5, 7.59], [-2.38, 6.87, 8.68], [-7.14, 1.37, 10.56], [-2.38, 6.88, 11.57], [-2.38, 4.13, 12.54], [-2.38, 6.88, 14.49], [-2.38, 4.13, 15.46], [-0.0, 5.5, 16.43], [-2.38, 4.13, 18.38], [0.0, 5.5, 19.35], [-2.38, 6.88, 20.32], [0.0, 5.5, 22.27], [-2.38, 6.88, 23.24], [-2.37, 4.14, 24.24], [-2.43, -1.4, 26.2], [-2.37, 4.13, 27.11], [-0.08, 5.43, 28.32], [-1.25, 5.56, 53.54], [-2.5, -0.62, 52.15], [-6.05, -2.69, 52.11], [-0.03, 7.63, 50.56], [-3.56, 5.55, 50.07], [-1.29, 5.56, 48.49], [-4.85, -0.63, 48.59], [-6.01, -2.69, 46.78], [-2.44, 3.49, 46.78], [-0.06, 7.62, 45.03], [-3.63, 5.56, 45.03], [-4.82, -0.63, 43.29], [-1.25, 5.56, 43.29], [-6.01, -2.69, 41.54], [-2.44, 3.49, 41.54], [-3.63, 5.56, 39.79], [-0.06, 7.62, 39.79], [-4.82, -0.63, 38.05], [-1.25, 5.56, 38.05], [-2.44, -0.63, 36.3], [-6.01, -2.69, 36.3], [-3.6, 5.55, 34.58], [-0.03, 7.61, 34.65], [-1.31, 5.56, 32.85], [-4.85, -0.62, 32.72], [-2.39, -0.73, 31.14], [-6.1, -2.67, 31.15], [-4.77, 3.99, 28.44], [-1.25, 1.44, 53.54], [-2.5, 3.5, 52.15], [-6.05, 1.44, 52.11], [-0.03, 3.5, 50.56], [-3.56, 1.43, 50.07], [-1.29, 1.44, 48.49], [-4.85, 3.5, 48.59], [-6.01, 1.43, 46.78], [-2.44, -0.63, 46.78], [-0.06, 3.49, 45.03], [-3.63, 1.43, 45.03], [-4.82, 3.49, 43.29], [-1.25, 1.43, 43.29], [-6.01, 1.43, 41.54], [-2.44, -0.63, 41.54], [-3.63, 1.43, 39.79], [-0.06, 3.49, 39.79], [-4.82, 3.49, 38.05], [-1.25, 1.43, 38.05], [-2.44, 3.49, 36.3], [-6.01, 1.43, 36.3], [-3.64, 1.42, 34.63], [-0.03, 3.46, 34.65], [-1.29, 1.6, 32.93], [-4.86, 3.49, 32.68], [-2.38, 3.52, 31.2], [-5.99, 1.39, 31.0], [-4.02, 1.72, 29.04]], "relaxed_positions_A": [[-4.76, -0.0, 6.94], [-2.38, 1.37, 7.59], [-4.76, 2.75, 8.68], [-2.38, 1.37, 10.56], [-4.76, 2.75, 11.57], [-4.76, 0.0, 12.54], [-4.76, 2.75, 14.49], [-4.76, 0.0, 15.46], [-2.38, 1.38, 16.43], [-4.76, 0.0, 18.38], [-2.38, 1.38, 19.35], [-4.76, 2.75, 20.32], [-2.38, 1.38, 22.27], [-4.76, 2.75, 23.24], [-4.77, -0.03, 24.22], [-4.74, 2.57, 26.08], [-4.88, -0.15, 27.12], [-1.31, 1.43, 29.38], [-7.14, 4.13, 6.94], [-4.76, 5.5, 7.59], [-7.14, -1.38, 8.68], [-4.76, 5.5, 10.56], [-7.15, -1.38, 11.57], [0.0, 0.0, 12.54], [-7.15, -1.38, 14.49], [0.0, 0.0, 15.46], [-4.76, -2.75, 16.43], [0.0, 0.0, 18.38], [-4.76, -2.75, 19.35], [-7.15, -1.38, 20.32], [-4.76, -2.75, 22.27], [0.0, 2.75, 23.24], [0.0, 8.25, 24.24], [-0.09, 2.63, 26.23], [-0.03, 8.16, 27.16], [-4.03, -1.89, 29.22], [-2.38, 4.13, 6.94], [-0.0, 5.5, 7.59], [-2.38, 6.87, 8.68], [-7.14, 1.37, 10.56], [-2.38, 6.88, 11.57], [-2.38, 4.13, 12.54], [-2.38, 6.88, 14.49], [-2.38, 4.13, 15.46], [0.0, 5.5, 16.43], [-2.38, 4.13, 18.38], [0.0, 5.5, 19.35], [-2.38, 6.88, 20.32], [0.0, 5.5, 22.27], [-2.38, 6.88, 23.24], [-2.38, 4.13, 24.26], [-2.43, -1.42, 26.2], [-2.37, 4.11, 27.19], [-0.06, 5.44, 28.36], [-1.21, 5.61, 53.56], [-2.46, -0.58, 52.17], [-6.01, -2.65, 52.13], [0.02, 7.67, 50.58], [-3.52, 5.6, 50.09], [-1.25, 5.6, 48.51], [-4.81, -0.59, 48.61], [-5.97, -2.65, 46.8], [-2.4, 3.54, 46.8], [-0.02, 7.66, 45.05], [-3.59, 5.6, 45.05], [-4.78, -0.59, 43.31], [-1.21, 5.6, 43.31], [-5.97, -2.65, 41.56], [-2.4, 3.54, 41.56], [-3.59, 5.6, 39.81], [-0.02, 7.66, 39.81], [-4.78, -0.59, 38.07], [-1.21, 5.6, 38.07], [-2.4, -0.59, 36.32], [-5.97, -2.65, 36.32], [-3.6, 5.56, 34.62], [-0.04, 7.63, 34.68], [-1.26, 5.6, 32.82], [-4.79, -0.57, 32.7], [-2.38, -0.71, 31.12], [-6.1, -2.66, 31.17], [-4.82, 3.99, 28.44], [-1.21, 1.48, 53.56], [-2.46, 3.55, 52.17], [-6.01, 1.48, 52.13], [0.02, 3.55, 50.58], [-3.52, 1.47, 50.09], [-1.25, 1.48, 48.51], [-4.81, 3.54, 48.61], [-5.97, 1.47, 46.8], [-2.4, -0.59, 46.8], [-0.02, 3.54, 45.05], [-3.59, 1.47, 45.05], [-4.78, 3.54, 43.31], [-1.21, 1.47, 43.31], [-5.97, 1.47, 41.56], [-2.4, -0.59, 41.56], [-3.59, 1.47, 39.81], [-0.02, 3.54, 39.81], [-4.78, 3.54, 38.07], [-1.21, 1.47, 38.07], [-2.4, 3.54, 36.32], [-5.97, 1.47, 36.32], [-3.62, 1.44, 34.65], [-0.01, 3.51, 34.66], [-1.24, 1.66, 32.96], [-4.83, 3.52, 32.71], [-2.4, 3.55, 31.24], [-6.0, 1.4, 31.03], [-3.99, 1.72, 28.93]], "largest_force_eV_per_A": 0.022}, "notes_on_the_results": {"warnings": ["r²SCAN all but closes Mg₂Sn's gap, so its edges are less sure.", "The slab of GeTe carries a field, by which its levels are put 0.14 eV higher at the interface than in its middle. The values are less sure for that.", "GeTe's bare levels, and so the dipole, are those of its partly filled plane, and may be far from a real surface's. So may the line-up, where the crystals hardly bond.", "In r²SCAN's narrower gaps the two crystals' bands overlap, so charge that passes between them may make the offsets too small.", "The joined cell has rearranged, moving an atom of Mg in Mg₂Sn by 1.7 Å and an atom of Ge in GeTe by 2.2 Å, and another search could end elsewhere."]}, "run_times": ["structure search with the learned potential PET-MAD and D3 (110 atoms): 145 s on 16 vCPUs (AMD EPYC).", "r²SCAN+rVV10 potentials and edges of a bulk crystal in our DFT code, 2 runs (2 to 3 atoms): 3 to 4 s each on 16 vCPUs (AMD EPYC).", "HSE06 band edges of a bulk crystal in our DFT code, 2 runs (2 to 3 atoms): 5 to 6 s each on 16 vCPUs (AMD EPYC).", "r²SCAN+rVV10 relaxation of a slab in our DFT code, 3 runs (54 to 110 atoms): 19 to 363 s each on 16 vCPUs (AMD EPYC, Intel Xeon).", "r²SCAN+rVV10 single point of a slab in our DFT code, 3 runs (54 to 110 atoms): 41 to 776 s each on 16 vCPUs (AMD EPYC, Intel Xeon)."]}